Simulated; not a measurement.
{"material": "Im-3m K(100) on Pnnm RuP₂(101)", "family": "metals on semiconductors and insulators", "design": {"substrate": "RuP2", "film": "K", "fit": 1}, "method": "One abrupt interface between two stoichiometric slabs in vacuum, at 0 K, with the film strained to the substrate. Indices are on the axes of each space group's standard setting. Each crystal was relaxed beforehand in r²SCAN+rVV10 in VASP. The learned potential PET-MAD ranked its faces and endings, and with D3 chose the arrangement, and but for magnetic metals and some other magnets set the film's thinning and inner displacements and each slab's far face, which DFT holds as they are. r²SCAN+rVV10 in our DFT code (PAW, 480 eV, dipole correction) relaxed up to 6 Å on each side of the interface, and the same atoms of each slab alone, for up to three pairs of endings. The values are those of the pair with the highest work of separation less the cost of its two cuts, which is the potential's less what the bare slabs gain in DFT. Band edges are those of the unstrained bulk crystals in HSE06, plus any spin–orbit shift from r²SCAN in VASP, lined up by the atoms' potentials in each slab's middle, and followed to the interface along any field there.", "check_against_measurements": {"summary": "The barriers were compared with published measurements on 249 pairs, whatever face was measured and with a pair's two barriers related by its measured gap, and were 0.45 eV off for electrons and 0.53 for holes (root mean square), with the largest misses on wide gaps. Their differences between two substrates under one metal beat predicting none, though for electrons only narrowly without the gaps of over 5 eV, but those between two metals on one substrate didn't: they were 0.44 eV off against 0.38, though 70% of those measured at 0.2 eV or more had the right sign. The works were compared with those of 62 pairs, mostly from liquid drops on ceramics or glass and then raised by 28% (the median by which the solid metals' calculated surface energies exceed their liquids' measured surface tensions), and were 0.76 J/m² too high on average, most of all on nitrides, SiC and diamond, and their differences were worse than predicting none (1.04 against 0.54 J/m²). The dipole is unchecked. Where two metals' barriers were calculated to differ by 0.65 eV or more, the measured difference was typically a third of that, so a ranking of metals is the calculation's, and may not hold in real contacts. The 25 electron barriers that were calculated at 0.6 eV or less, with 1.5 eV or more for holes, were 0.5 eV too low on average. About a fifth of the library was added after this comparison: most of its magnets, ordered alloys and semimetals, every crystal of over 24 atoms, and those with Pr, Nd or a noble gas. Eleven electron barriers with those metals, seven of them Cr's, were then 0.77 eV off, or 0.43 without Cr on BN, which was 2.2 eV too low. Three more were stopped unfinished.", "properties": {"electron barrier": {"bar": "missed, with an error in a change of substrate of 0.63 eV, against a bar of 0.40 and 1.31 for predicting no change", "least_change_taken_as_resolved": "0.65 eV"}, "hole barrier": {"bar": "missed, with an error in a change of substrate of 0.80 eV, against a bar of 0.40 and 1.71 for predicting no change", "least_change_taken_as_resolved": "0.8 eV"}}, "failed": {"a barrier's change between two metals on one substrate": "an error of 0.44 eV, against a bar of 0.40 and 0.38 for predicting no change", "work of separation": "an error in a change of 1.04 J/m², against a bar of 0.45 and 0.54 for predicting no change"}}, "known_limit": "Against measurements of liquid metals on crystals with a gap, this method's works of separation did worse than predicting no change. They are those of ideal, clean faces, and can be many times the measured ones, above all on diamond, SiC and nitrides.", "warnings": ["Nothing tests how far the two crystals would react in time, or whether this interface could be grown. Other faces, endings or oxygen contents can give very different values."], "caution": "Some of these results are doubtful; see the notes after them.", "substrate": {"formula": "RuP2", "space_group": "Pnnm", "lattice_lengths_A": [5.105, 5.891, 2.889], "face": "(101)", "cells_in_the_ending": 1, "outer_planes_before_relaxing": "P₂, Ru₂ at 0.4 Å, P₂ at 0.8 Å, P₂ at 2.5 Å", "on_the_relaxed_bare_face": "each element's outermost atom lies at a depth of 0.0 Å for P and 0.4 Å for Ru", "hse06_gap_eV": 1.05, "r2scan_rvv10_gap_without_spin_orbit_coupling_eV": 0.61, "spin_orbit_coupling_included": true, "bare_ionisation_energy_eV": 5.55, "bare_electron_affinity_eV": 4.5}, "film": {"formula": "K", "space_group": "Im-3m", "lattice_lengths_A": [5.304, 5.304, 5.304], "face": "(100)", "cells_in_the_ending": 1, "outer_planes_before_relaxing": "K, K at 2.7 Å", "note": "The lattice lengths are the unstrained crystal's, and the bare levels the strained film's.", "bare_work_function_eV": 2.21}, "fit": "5 cells of K(100) on 4 of RuP₂(101), with [012] along [10-1], in 138.2 Å² and 241 atoms; the film is strained by −0.7% and −1.1% in the plane and +2.0% along its normal", "values": {"electron_barrier_eV": 0.7, "hole_barrier_eV": 0.34, "work_of_separation_J_per_m2": 1.28, "shortest_distance_across_A": 2.98, "interface_dipole_eV": -3.0}, "standard_errors": {"electron_barrier_eV": 0.2, "hole_barrier_eV": 0.2, "interface_dipole_eV": 0.2}, "definitions": {"electron_barrier_eV": "The substrate's conduction edge less the Fermi level.", "hole_barrier_eV": "The Fermi level less the substrate's valence edge.", "work_of_separation_J_per_m2": "The energy to part the interface into two relaxed slabs, with the film still strained.", "shortest_distance_across_A": "The shortest distance between an atom of the substrate and one of the film.", "interface_dipole_eV": "How far joining raises the film's levels against the substrate's, from where a common vacuum level puts them.", "standard_errors": "Rough allowances for tied endings, a field in a slab, charge in r²SCAN's bands or a semimetal's gap on the k-mesh. They aren't statistical, and leave out the method's own error."}, "search": ["the learned potential PET-MAD, with D3's dispersion, relaxed 32 placings, and has a work of separation of 1.17 J/m² for this one", "RuP₂ ends, before relaxing and in one cell of its face, in P₂, Ru₂ at 0.4 Å, P₂ at 0.8 Å, P₂ at 2.5 Å"], "other_endings": [], "bonding": "shortest distance across 2.98 Å (K–P, the film's atom first); contacts within 1.17 times their covalent radii and 0.7 Å of both atoms' shortest: K–P 16.6 per nm² at 2.98–3.62 Å, K–Ru 8.0 per nm² at 3.13–3.83 Å", "structure": {"cell_A": [[11.731, 0.0, 0.0], [0.0, 11.783, 0.0], [0.0, 0.0, 46.08]], "symbols": "P P Ru Ru P P P P Ru Ru P P P P Ru Ru P P P P Ru Ru P P P P Ru Ru P P P P Ru Ru P P P P Ru Ru P P P P Ru Ru P P P P Ru Ru P P P P Ru Ru P P P P Ru Ru P P P P Ru Ru P P P P Ru Ru P P P P Ru Ru P P P P Ru Ru P P P P Ru Ru P P P P Ru Ru P P P P Ru Ru P P P P Ru Ru P P P P Ru Ru P P P P Ru Ru P P P P Ru Ru P P P P Ru Ru P P P P Ru Ru P P P P Ru Ru P P P P Ru Ru P P P P Ru Ru P P P P Ru Ru P P P P Ru Ru P P P P Ru Ru P P P P Ru Ru P P P P Ru Ru P P P P Ru Ru P P P P Ru Ru P P P P Ru Ru P P P P Ru Ru P P K K K K K K K K K K K K K K K K K K K K K K K K K", "substrate_atoms": 216, "positions_from_the_learned_potential_A": [[4.82, 3.72, 6.63], [1.89, 5.12, 6.63], [5.6, 11.72, 7.03], [2.66, 3.01, 7.04], [0.47, 2.19, 7.14], [3.4, 0.76, 7.14], [3.39, 3.68, 9.04], [0.46, 5.16, 9.04], [4.11, 0.01, 9.46], [1.17, 2.94, 9.46], [4.84, 2.2, 9.84], [1.91, 0.75, 9.83], [1.95, 3.69, 11.53], [4.88, 5.15, 11.53], [2.67, 0.0, 11.94], [5.6, 2.95, 11.94], [3.39, 2.2, 12.35], [0.46, 0.74, 12.35], [0.53, 3.69, 14.05], [3.46, 5.15, 14.05], [1.25, 0.0, 14.45], [4.18, 2.95, 14.45], [1.97, 2.2, 14.86], [4.9, 0.74, 14.86], [4.97, 3.69, 16.56], [2.04, 5.15, 16.56], [5.69, 0.0, 16.97], [2.76, 2.95, 16.97], [0.55, 2.2, 17.38], [3.48, 0.74, 17.38], [3.55, 3.69, 19.08], [0.62, 5.15, 19.08], [4.27, 0.0, 19.48], [1.34, 2.95, 19.48], [4.99, 2.2, 19.89], [2.06, 0.74, 19.89], [2.13, 3.69, 21.59], [5.06, 5.15, 21.59], [2.85, 0.0, 22.0], [5.78, 2.95, 22.0], [3.57, 2.2, 22.4], [0.63, 0.74, 22.4], [0.69, 3.69, 24.08], [3.61, 5.14, 24.08], [1.42, 11.78, 24.49], [4.35, 2.95, 24.49], [2.13, 2.21, 24.92], [5.06, 0.74, 24.94], [5.05, 3.72, 26.73], [2.11, 5.13, 26.74], [11.65, 0.06, 26.92], [2.84, 2.92, 26.92], [0.68, 2.21, 27.3], [3.6, 0.74, 27.52], [4.82, 9.61, 6.63], [1.89, 11.01, 6.63], [5.6, 5.83, 7.03], [2.66, 8.9, 7.04], [0.47, 8.08, 7.14], [3.4, 6.65, 7.14], [3.39, 9.57, 9.04], [0.46, 11.05, 9.04], [4.11, 5.9, 9.46], [1.17, 8.83, 9.46], [4.84, 8.09, 9.84], [1.91, 6.64, 9.83], [1.95, 9.58, 11.53], [4.88, 11.04, 11.53], [2.67, 5.89, 11.94], [5.6, 8.84, 11.94], [3.39, 8.09, 12.35], [0.46, 6.64, 12.35], [0.53, 9.58, 14.05], [3.46, 11.04, 14.05], [1.25, 5.89, 14.45], [4.18, 8.84, 14.45], [1.97, 8.09, 14.86], [4.9, 6.64, 14.86], [4.97, 9.58, 16.56], [2.04, 11.04, 16.56], [5.69, 5.89, 16.97], [2.76, 8.84, 16.97], [0.55, 8.09, 17.38], [3.48, 6.64, 17.38], [3.55, 9.58, 19.08], [0.62, 11.04, 19.08], [4.27, 5.89, 19.48], [1.34, 8.84, 19.48], [4.99, 8.09, 19.89], [2.06, 6.64, 19.89], [2.13, 9.58, 21.59], [5.06, 11.04, 21.59], [2.85, 5.89, 22.0], [5.78, 8.84, 22.0], [3.57, 8.09, 22.4], [0.63, 6.64, 22.4], [0.68, 9.59, 24.09], [3.62, 11.04, 24.1], [1.42, 5.89, 24.48], [4.35, 8.85, 24.47], [2.12, 8.1, 24.9], [5.06, 6.63, 24.87], [5.03, 9.62, 26.72], [2.11, 11.05, 26.77], [11.66, 5.95, 26.91], [2.86, 8.77, 26.9], [0.67, 8.1, 27.46], [3.66, 6.67, 27.27], [10.69, 3.72, 6.63], [7.75, 5.12, 6.63], [11.46, 11.72, 7.03], [8.53, 3.01, 7.04], [6.33, 2.19, 7.14], [9.27, 0.76, 7.14], [9.26, 3.68, 9.04], [6.32, 5.16, 9.04], [9.97, 0.01, 9.46], [7.04, 2.94, 9.46], [10.71, 2.2, 9.84], [7.78, 0.75, 9.83], [7.82, 3.69, 11.53], [10.75, 5.15, 11.53], [8.54, 0.0, 11.94], [11.47, 2.95, 11.94], [9.26, 2.2, 12.35], [6.33, 0.74, 12.35], [6.39, 3.69, 14.05], [9.33, 5.15, 14.05], [7.11, 0.0, 14.45], [10.05, 2.95, 14.45], [7.84, 2.2, 14.86], [10.77, 0.74, 14.86], [10.84, 3.69, 16.56], [7.9, 5.15, 16.56], [11.56, 0.0, 16.97], [8.62, 2.95, 16.97], [6.41, 2.2, 17.38], [9.34, 0.74, 17.38], [9.41, 3.69, 19.08], [6.48, 5.15, 19.08], [10.13, 0.0, 19.48], [7.2, 2.95, 19.48], [10.85, 2.2, 19.89], [7.92, 0.74, 19.89], [7.99, 3.69, 21.59], [10.92, 5.15, 21.59], [8.71, 0.0, 22.0], [11.64, 2.95, 22.0], [9.43, 2.2, 22.4], [6.5, 0.74, 22.4], [6.55, 3.69, 24.09], [9.48, 5.15, 24.1], [7.28, 0.0, 24.49], [10.21, 2.95, 24.48], [7.99, 2.2, 24.91], [10.92, 0.73, 24.92], [10.93, 3.72, 26.68], [7.99, 5.15, 26.79], [5.78, 0.08, 26.95], [8.73, 2.91, 26.89], [6.56, 2.23, 27.36], [9.51, 0.77, 27.44], [10.69, 9.61, 6.63], [7.75, 11.01, 6.63], [11.46, 5.83, 7.03], [8.53, 8.9, 7.04], [6.33, 8.08, 7.14], [9.27, 6.65, 7.14], [9.26, 9.57, 9.04], [6.32, 11.05, 9.04], [9.97, 5.9, 9.46], [7.04, 8.83, 9.46], [10.71, 8.09, 9.84], [7.78, 6.64, 9.83], [7.82, 9.58, 11.53], [10.75, 11.04, 11.53], [8.54, 5.89, 11.94], [11.47, 8.84, 11.94], [9.26, 8.09, 12.35], [6.33, 6.64, 12.35], [6.39, 9.58, 14.05], [9.33, 11.04, 14.05], [7.11, 5.89, 14.45], [10.05, 8.84, 14.45], [7.84, 8.09, 14.86], [10.77, 6.64, 14.86], [10.84, 9.58, 16.56], [7.9, 11.04, 16.56], [11.56, 5.89, 16.97], [8.62, 8.84, 16.97], [6.41, 8.09, 17.38], [9.34, 6.64, 17.38], [9.41, 9.58, 19.08], [6.48, 11.04, 19.08], [10.13, 5.89, 19.48], [7.2, 8.84, 19.48], [10.85, 8.09, 19.89], [7.92, 6.64, 19.89], [7.99, 9.58, 21.59], [10.92, 11.04, 21.59], [8.71, 5.89, 22.0], [11.64, 8.84, 22.0], [9.43, 8.09, 22.4], [6.5, 6.64, 22.4], [6.55, 9.59, 24.09], [9.47, 11.04, 24.1], [7.29, 5.89, 24.48], [10.21, 8.84, 24.49], [7.99, 8.1, 24.92], [10.93, 6.63, 24.93], [10.93, 9.59, 26.73], [7.96, 11.04, 26.87], [5.78, 5.94, 26.87], [8.71, 8.8, 26.92], [6.54, 8.1, 27.27], [9.49, 6.67, 27.49], [4.87, 0.78, 39.45], [3.7, 9.02, 36.75], [4.87, 0.78, 34.05], [2.22, 10.1, 29.74], [4.53, 3.0, 29.74], [7.22, 7.85, 39.45], [6.04, 4.31, 36.75], [7.22, 7.85, 34.05], [7.04, 6.25, 29.79], [5.87, 10.0, 29.69], [0.18, 10.21, 39.45], [10.74, 6.67, 36.75], [0.18, 10.21, 34.05], [10.67, 6.94, 32.1], [10.01, 9.92, 29.63], [2.52, 5.49, 39.45], [1.35, 1.95, 36.75], [2.52, 5.49, 34.05], [0.99, 1.61, 30.33], [1.97, 6.1, 29.71], [9.56, 3.14, 39.45], [8.39, 11.38, 36.75], [9.56, 3.14, 34.05], [7.86, 1.29, 30.11], [10.07, 4.22, 29.51]], "relaxed_positions_A": [[4.82, 3.72, 6.63], [1.89, 5.12, 6.63], [5.6, 11.72, 7.03], [2.66, 3.01, 7.04], [0.47, 2.19, 7.14], [3.4, 0.76, 7.14], [3.39, 3.68, 9.04], [0.46, 5.16, 9.04], [4.11, 0.01, 9.46], [1.17, 2.94, 9.46], [4.84, 2.2, 9.84], [1.91, 0.75, 9.83], [1.95, 3.69, 11.53], [4.88, 5.15, 11.53], [2.67, 0.0, 11.94], [5.6, 2.95, 11.94], [3.39, 2.2, 12.35], [0.46, 0.74, 12.35], [0.53, 3.69, 14.05], [3.46, 5.15, 14.05], [1.25, 0.0, 14.45], [4.18, 2.95, 14.45], [1.97, 2.2, 14.86], [4.9, 0.74, 14.86], [4.97, 3.69, 16.56], [2.04, 5.15, 16.56], [5.69, 0.0, 16.97], [2.76, 2.95, 16.97], [0.55, 2.2, 17.38], [3.48, 0.74, 17.38], [3.55, 3.69, 19.08], [0.62, 5.15, 19.08], [4.27, 0.0, 19.48], [1.34, 2.95, 19.48], [4.99, 2.2, 19.89], [2.06, 0.74, 19.89], [2.13, 3.69, 21.59], [5.06, 5.15, 21.59], [2.85, 0.0, 22.0], [5.78, 2.95, 22.0], [3.57, 2.2, 22.4], [0.63, 0.74, 22.4], [0.7, 3.69, 24.09], [3.63, 5.14, 24.09], [1.43, 11.78, 24.51], [4.36, 2.95, 24.51], [2.14, 2.2, 24.91], [5.07, 0.75, 24.94], [4.99, 3.72, 26.71], [2.06, 5.13, 26.71], [11.58, 0.08, 26.98], [2.77, 2.9, 26.95], [0.63, 2.26, 27.39], [3.56, 0.73, 27.47], [4.82, 9.61, 6.63], [1.89, 11.01, 6.63], [5.6, 5.83, 7.03], [2.66, 8.9, 7.04], [0.47, 8.08, 7.14], [3.4, 6.65, 7.14], [3.39, 9.57, 9.04], [0.46, 11.05, 9.04], [4.11, 5.9, 9.46], [1.17, 8.83, 9.46], [4.84, 8.09, 9.84], [1.91, 6.64, 9.83], [1.95, 9.58, 11.53], [4.88, 11.04, 11.53], [2.67, 5.89, 11.94], [5.6, 8.84, 11.94], [3.39, 8.09, 12.35], [0.46, 6.64, 12.35], [0.53, 9.58, 14.05], [3.46, 11.04, 14.05], [1.25, 5.89, 14.45], [4.18, 8.84, 14.45], [1.97, 8.09, 14.86], [4.9, 6.64, 14.86], [4.97, 9.58, 16.56], [2.04, 11.04, 16.56], [5.69, 5.89, 16.97], [2.76, 8.84, 16.97], [0.55, 8.09, 17.38], [3.48, 6.64, 17.38], [3.55, 9.58, 19.08], [0.62, 11.04, 19.08], [4.27, 5.89, 19.48], [1.34, 8.84, 19.48], [4.99, 8.09, 19.89], [2.06, 6.64, 19.89], [2.13, 9.58, 21.59], [5.06, 11.04, 21.59], [2.85, 5.89, 22.0], [5.78, 8.84, 22.0], [3.57, 8.09, 22.4], [0.63, 6.64, 22.4], [0.69, 9.59, 24.09], [3.63, 11.04, 24.1], [1.43, 5.88, 24.5], [4.36, 8.85, 24.49], [2.13, 8.09, 24.9], [5.08, 6.64, 24.88], [4.98, 9.61, 26.7], [2.05, 11.04, 26.75], [11.58, 5.96, 26.96], [2.79, 8.77, 26.93], [0.64, 8.13, 27.44], [3.6, 6.63, 27.36], [10.69, 3.72, 6.63], [7.75, 5.12, 6.63], [11.46, 11.72, 7.03], [8.53, 3.01, 7.04], [6.33, 2.19, 7.14], [9.27, 0.76, 7.14], [9.26, 3.68, 9.04], [6.32, 5.16, 9.04], [9.97, 0.01, 9.46], [7.04, 2.94, 9.46], [10.71, 2.2, 9.84], [7.78, 0.75, 9.83], [7.82, 3.69, 11.53], [10.75, 5.15, 11.53], [8.54, 0.0, 11.94], [11.47, 2.95, 11.94], [9.26, 2.2, 12.35], [6.33, 0.74, 12.35], [6.39, 3.69, 14.05], [9.33, 5.15, 14.05], [7.11, 0.0, 14.45], [10.05, 2.95, 14.45], [7.84, 2.2, 14.86], [10.77, 0.74, 14.86], [10.84, 3.69, 16.56], [7.9, 5.15, 16.56], [11.56, 0.0, 16.97], [8.62, 2.95, 16.97], [6.41, 2.2, 17.38], [9.34, 0.74, 17.38], [9.41, 3.69, 19.08], [6.48, 5.15, 19.08], [10.13, 0.0, 19.48], [7.2, 2.95, 19.48], [10.85, 2.2, 19.89], [7.92, 0.74, 19.89], [7.99, 3.69, 21.59], [10.92, 5.15, 21.59], [8.71, 0.0, 22.0], [11.64, 2.95, 22.0], [9.43, 2.2, 22.4], [6.5, 0.74, 22.4], [6.56, 3.69, 24.09], [9.49, 5.14, 24.1], [7.29, -0.01, 24.51], [10.23, 2.96, 24.5], [8.0, 2.19, 24.89], [10.94, 0.75, 24.93], [10.87, 3.73, 26.65], [7.93, 5.14, 26.77], [5.7, 0.07, 27.0], [8.65, 2.89, 26.91], [6.51, 2.25, 27.4], [9.46, 0.74, 27.49], [10.69, 9.61, 6.63], [7.75, 11.01, 6.63], [11.46, 5.83, 7.03], [8.53, 8.9, 7.04], [6.33, 8.08, 7.14], [9.27, 6.65, 7.14], [9.26, 9.57, 9.04], [6.32, 11.05, 9.04], [9.97, 5.9, 9.46], [7.04, 8.83, 9.46], [10.71, 8.09, 9.84], [7.78, 6.64, 9.83], [7.82, 9.58, 11.53], [10.75, 11.04, 11.53], [8.54, 5.89, 11.94], [11.47, 8.84, 11.94], [9.26, 8.09, 12.35], [6.33, 6.64, 12.35], [6.39, 9.58, 14.05], [9.33, 11.04, 14.05], [7.11, 5.89, 14.45], [10.05, 8.84, 14.45], [7.84, 8.09, 14.86], [10.77, 6.64, 14.86], [10.84, 9.58, 16.56], [7.9, 11.04, 16.56], [11.56, 5.89, 16.97], [8.62, 8.84, 16.97], [6.41, 8.09, 17.38], [9.34, 6.64, 17.38], [9.41, 9.58, 19.08], [6.48, 11.04, 19.08], [10.13, 5.89, 19.48], [7.2, 8.84, 19.48], [10.85, 8.09, 19.89], [7.92, 6.64, 19.89], [7.99, 9.58, 21.59], [10.92, 11.04, 21.59], [8.71, 5.89, 22.0], [11.64, 8.84, 22.0], [9.43, 8.09, 22.4], [6.5, 6.64, 22.4], [6.56, 9.59, 24.09], [9.49, 11.04, 24.11], [7.3, 5.88, 24.49], [10.23, 8.85, 24.51], [8.01, 8.08, 24.88], [10.94, 6.64, 24.92], [10.88, 9.61, 26.7], [7.91, 11.03, 26.84], [5.72, 5.95, 26.92], [8.65, 8.77, 26.92], [6.51, 8.09, 27.28], [9.45, 6.62, 27.58], [4.64, 0.99, 39.43], [3.47, 9.24, 36.73], [4.64, 1.0, 34.03], [2.21, 10.07, 29.74], [4.47, 3.02, 29.72], [6.99, 8.06, 39.43], [5.82, 4.52, 36.73], [6.99, 8.07, 34.03], [6.99, 6.1, 29.78], [5.73, 9.86, 29.71], [-0.05, 10.42, 39.43], [10.51, 6.88, 36.73], [-0.05, 10.42, 34.03], [10.48, 6.98, 31.95], [9.97, 9.83, 29.57], [2.3, 5.71, 39.43], [1.12, 2.17, 36.73], [2.3, 5.71, 34.03], [1.01, 1.5, 30.4], [1.79, 6.05, 29.7], [9.34, 3.35, 39.43], [8.16, 11.59, 36.73], [9.34, 3.35, 34.03], [7.72, 1.07, 30.1], [10.06, 3.94, 29.51]], "largest_force_eV_per_A": 0.076}, "notes_on_the_results": {"warnings": ["Alone, the slab of RuP₂ carries a field, by which its bare levels were moved 0.14 eV.", "Alone, the slab of RuP₂ has states deep in its gap, as a face that isn't fully reconstructed does. Its bare levels, the dipole and the work may therefore be far from a real surface's, and so may the line-up where the crystals hardly bond.", "The Fermi level has reached r²SCAN's own valence band, whose carriers hold it back, so the barriers are less sure. The edges are read just behind the relaxed atoms.", "The joined cell has rearranged, moving an atom of K in K by 2.5 Å, and another search could end elsewhere.", "In the joined cell, through much of the slab of K, some distances between neighbours have changed by about 0.4 Å beyond any strain, so it may no longer have the structure that is named."]}, "run_times": ["structure search with the learned potential PET-MAD and D3 (241 atoms): 611 s on 16 vCPUs (AMD EPYC).", "r²SCAN+rVV10 potentials and edges of a bulk crystal in our DFT code (6 atoms): 6 s on 16 vCPUs (AMD EPYC).", "HSE06 band edges of a bulk crystal in our DFT code (6 atoms): 5 s on 16 vCPUs (AMD EPYC).", "r²SCAN+rVV10 relaxation of a slab in our DFT code, 3 runs (25 to 241 atoms): 53 to 6,326 s each on 16 vCPUs (Intel Xeon).", "r²SCAN+rVV10 single point of a slab in our DFT code (241 atoms): 1,472 s on 60 vCPUs (AMD EPYC).", "r²SCAN+rVV10 relaxation of a slab in our DFT code (216 atoms): 501 s on 16 vCPUs (Intel Xeon).", "r²SCAN+rVV10 single point of a slab in our DFT code (216 atoms): 213 s on 60 vCPUs (Intel Xeon).", "r²SCAN+rVV10 single point of a slab in our DFT code (25 atoms): 193 s on 16 vCPUs (Intel Xeon)."]}